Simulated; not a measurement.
{"series": "The wires of TiAl (L10) along [110]", "what_changes": "the diameter, and with it the cross-section's shape and any surplus element", "about": "These values are gathered from the members' own records, and the series may have further members that aren't given here. A pair of members is compared in the methods that have both. The methods disagree on it if two put it in opposite orders, each by more than any stated margin, and it's otherwise too close to tell if one is within that margin. Signs are counted likewise. A percentage is null where the mean size is within the margin. Agreement between methods doesn't show that they're right.", "quantities": [{"quantity": "the ballistic conductance per area along [110], in 1/(fΩ m²)", "methods_and_checks": ["Plane-wave DFT in VASP, for perfect, free-standing cuts through the crystal, relaxed in r²SCAN in their shortest repeat, and scaled to each other method's lattice. Sizes are nominal. The ballistic conductance counts the open channels at 300 K, and isn't a resistivity. It hasn't been checked against measurements."], "members": [{"member": "0.47 nm, of Al2Ti", "note": "Its planes and directions are indexed in the four-atom, face-centred cell. The density hadn't fully settled in the relaxation's last step, so the structure and the moments that are listed with it are less sure. It has moments in r²SCAN, unlike the bulk in these runs. r²SCAN tends to overestimate a metal's moments, so they may be too large or spurious. In r²SCAN two starts ended in different states of the spins. ", "r²SCAN": 1.04, "PBEsol": 1.37, "RPBE": 1.18}, {"member": "0.60 nm, of Al3Ti2", "note": "Its planes and directions are indexed in the four-atom, face-centred cell. In PBEsol the structure from r²SCAN's first relaxation is over 10 meV lower than this one, and has a conductance that differs by over a tenth. So any agreement between the methods rests on this structure. It has moments in r²SCAN, unlike the bulk in these runs. r²SCAN tends to overestimate a metal's moments, so they may be too large or spurious. The methods differ by over half on the largest moment, which is part of their spread. In r²SCAN two starts ended in different states of the spins, and this is the lowest that we found.", "r²SCAN": 0.696, "PBEsol": 0.97, "RPBE": 0.8}, {"member": "0.76 nm, of Al4Ti4", "note": "Its planes and directions are indexed in the four-atom, face-centred cell. It has moments in r²SCAN, unlike the bulk in these runs. r²SCAN tends to overestimate a metal's moments, so they may be too large or spurious.", "r²SCAN": 0.466, "PBEsol": 0.849, "RPBE": 0.86}, {"member": "0.93 nm, of Al6Ti6", "note": "Its planes and directions are indexed in the four-atom, face-centred cell. A start with moments didn't settle or gave no result, so a lower magnetic state may be missed. It has moments in r²SCAN, unlike the bulk in these runs. r²SCAN tends to overestimate a metal's moments, so they may be too large or spurious.", "r²SCAN": 0.339, "PBEsol": 0.525, "RPBE": 0.387}, {"member": "1.14 nm, of Al9Ti9", "note": "Its planes and directions are indexed in the four-atom, face-centred cell. It has moments in r²SCAN, unlike the bulk in these runs. r²SCAN tends to overestimate a metal's moments, so they may be too large or spurious. In r²SCAN two starts ended in different states of the spins, and this is the lowest that we found.", "r²SCAN": 0.32, "PBEsol": 0.593, "RPBE": 0.487}, {"member": "1.71 nm, of Al20Ti20", "note": "Its planes and directions are indexed in the four-atom, face-centred cell. It has moments in r²SCAN, unlike the bulk in these runs. r²SCAN tends to overestimate a metal's moments, so they may be too large or spurious.", "r²SCAN": 0.392, "PBEsol": 0.532, "RPBE": 0.49}], "agreement": {"margin": 0.03, "all methods": {"on_each_member's_sign": {"agree": 6, "disagree": 0}, "on_each_pair's_order": {"agree": 11, "disagree": 2, "too_close_to_tell": 2}}, "PBEsol against r²SCAN": {"on_each_member's_sign": {"agree": 6, "disagree": 0}, "on_each_pair's_order": {"agree": 12, "disagree": 1, "too_close_to_tell": 2}, "mean_difference": 0.264, "mean_absolute_difference_as_percent_of_the_mean_size": 48.8, "mean_absolute_difference_in_changes_between_members_as_percent_of_their_mean_size": 34.7}, "RPBE against r²SCAN": {"on_each_member's_sign": {"agree": 6, "disagree": 0}, "on_each_pair's_order": {"agree": 12, "disagree": 1, "too_close_to_tell": 2}, "mean_difference": 0.158, "mean_absolute_difference_as_percent_of_the_mean_size": 29.2, "mean_absolute_difference_in_changes_between_members_as_percent_of_their_mean_size": 41.6}}}, {"quantity": "the excess energy over the bulk and any surplus element, for the nominal surface, in J/m²", "methods_and_checks": ["Plane-wave DFT in VASP, for perfect, free-standing cuts through the crystal, relaxed in r²SCAN in their shortest repeat, and scaled to each other method's lattice. Sizes are nominal. The ballistic conductance counts the open channels at 300 K, and isn't a resistivity. It hasn't been checked against measurements."], "members": [{"member": "0.47 nm, of Al2Ti", "note": "Its planes and directions are indexed in the four-atom, face-centred cell. The density hadn't fully settled in the relaxation's last step, so the structure and the moments that are listed with it are less sure. It has moments in r²SCAN, unlike the bulk in these runs. r²SCAN tends to overestimate a metal's moments, so they may be too large or spurious. In r²SCAN two starts ended in different states of the spins. ", "r²SCAN": 1.91, "PBEsol": 2.01, "RPBE": 1.65}, {"member": "0.60 nm, of Al3Ti2", "note": "Its planes and directions are indexed in the four-atom, face-centred cell. In PBEsol the structure from r²SCAN's first relaxation is over 10 meV lower than this one, and has a conductance that differs by over a tenth. So any agreement between the methods rests on this structure. It has moments in r²SCAN, unlike the bulk in these runs. r²SCAN tends to overestimate a metal's moments, so they may be too large or spurious. The methods differ by over half on the largest moment, which is part of their spread. In r²SCAN two starts ended in different states of the spins, and this is the lowest that we found.", "r²SCAN": 1.89, "PBEsol": 2.0, "RPBE": 1.65}, {"member": "0.76 nm, of Al4Ti4", "note": "Its planes and directions are indexed in the four-atom, face-centred cell. It has moments in r²SCAN, unlike the bulk in these runs. r²SCAN tends to overestimate a metal's moments, so they may be too large or spurious.", "r²SCAN": 2.05, "PBEsol": 2.22, "RPBE": 1.83}, {"member": "0.93 nm, of Al6Ti6", "note": "Its planes and directions are indexed in the four-atom, face-centred cell. A start with moments didn't settle or gave no result, so a lower magnetic state may be missed. It has moments in r²SCAN, unlike the bulk in these runs. r²SCAN tends to overestimate a metal's moments, so they may be too large or spurious.", "r²SCAN": 2.09, "PBEsol": 2.21, "RPBE": 1.86}, {"member": "1.14 nm, of Al9Ti9", "note": "Its planes and directions are indexed in the four-atom, face-centred cell. It has moments in r²SCAN, unlike the bulk in these runs. r²SCAN tends to overestimate a metal's moments, so they may be too large or spurious. In r²SCAN two starts ended in different states of the spins, and this is the lowest that we found.", "r²SCAN": 2.01, "PBEsol": 2.17, "RPBE": 1.8}, {"member": "1.71 nm, of Al20Ti20", "note": "Its planes and directions are indexed in the four-atom, face-centred cell. It has moments in r²SCAN, unlike the bulk in these runs. r²SCAN tends to overestimate a metal's moments, so they may be too large or spurious.", "r²SCAN": 2.01, "PBEsol": 2.15, "RPBE": 1.8}], "agreement": {"margin": 0.03, "all methods": {"on_each_member's_sign": {"agree": 6, "disagree": 0}, "on_each_pair's_order": {"agree": 10, "disagree": 0, "too_close_to_tell": 5}}, "PBEsol against r²SCAN": {"on_each_member's_sign": {"agree": 6, "disagree": 0}, "on_each_pair's_order": {"agree": 12, "disagree": 0, "too_close_to_tell": 3}, "mean_difference": 0.133, "mean_absolute_difference_as_percent_of_the_mean_size": 6.7, "mean_absolute_difference_in_changes_between_members_as_percent_of_their_mean_size": 36.6}, "RPBE against r²SCAN": {"on_each_member's_sign": {"agree": 6, "disagree": 0}, "on_each_pair's_order": {"agree": 10, "disagree": 0, "too_close_to_tell": 5}, "mean_difference": -0.228, "mean_absolute_difference_as_percent_of_the_mean_size": 11.5, "mean_absolute_difference_in_changes_between_members_as_percent_of_their_mean_size": 24.6}}}]}